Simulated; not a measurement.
{"material": "Pm-3m FeCo(110) on Pnma MoO₃(100)", "family": "metals on semiconductors and insulators", "design": {"substrate": "MoO3", "film": "FeCo", "fit": 1}, "method": "One abrupt interface between two stoichiometric slabs in vacuum, at 0 K, with the film strained to the substrate. Indices are on the axes of each space group's standard setting. Each crystal was relaxed beforehand in r²SCAN+rVV10 in VASP. The learned potential PET-MAD ranked its faces and endings, and with D3 chose the arrangement, and but for magnetic metals and some other magnets set the film's thinning and inner displacements and each slab's far face, which DFT holds as they are. r²SCAN+rVV10 in our DFT code (PAW, 480 eV, dipole correction) relaxed up to 6 Å on each side of the interface, and the same atoms of each slab alone, for up to three pairs of endings. The values are those of the pair with the highest work of separation less the cost of its two cuts, which is the potential's less what the bare slabs gain in DFT. Band edges are those of the unstrained bulk crystals in HSE06, plus any spin–orbit shift from r²SCAN in VASP, lined up by the atoms' potentials in each slab's middle, and followed to the interface along any field there.", "check_against_measurements": {"summary": "The barriers were compared with published measurements on 249 pairs, whatever face was measured and with a pair's two barriers related by its measured gap, and were 0.45 eV off for electrons and 0.53 for holes (root mean square), with the largest misses on wide gaps. Their differences between two substrates under one metal beat predicting none, though for electrons only narrowly without the gaps of over 5 eV, but those between two metals on one substrate didn't: they were 0.44 eV off against 0.38, though 70% of those measured at 0.2 eV or more had the right sign. The works were compared with those of 62 pairs, mostly from liquid drops on ceramics or glass and then raised by 28% (the median by which the solid metals' calculated surface energies exceed their liquids' measured surface tensions), and were 0.76 J/m² too high on average, most of all on nitrides, SiC and diamond, and their differences were worse than predicting none (1.04 against 0.54 J/m²). The dipole is unchecked. Where two metals' barriers were calculated to differ by 0.65 eV or more, the measured difference was typically a third of that, so a ranking of metals is the calculation's, and may not hold in real contacts. The 25 electron barriers that were calculated at 0.6 eV or less, with 1.5 eV or more for holes, were 0.5 eV too low on average. About a fifth of the library was added after this comparison: most of its magnets, ordered alloys and semimetals, every crystal of over 24 atoms, and those with Pr, Nd or a noble gas. Eleven electron barriers with those metals, seven of them Cr's, were then 0.77 eV off, or 0.43 without Cr on BN, which was 2.2 eV too low. Three more were stopped unfinished.", "properties": {"electron barrier": {"bar": "missed, with an error in a change of substrate of 0.63 eV, against a bar of 0.40 and 1.31 for predicting no change", "least_change_taken_as_resolved": "0.65 eV"}, "hole barrier": {"bar": "missed, with an error in a change of substrate of 0.80 eV, against a bar of 0.40 and 1.71 for predicting no change", "least_change_taken_as_resolved": "0.8 eV"}}, "failed": {"a barrier's change between two metals on one substrate": "an error of 0.44 eV, against a bar of 0.40 and 0.38 for predicting no change", "work of separation": "an error in a change of 1.04 J/m², against a bar of 0.45 and 0.54 for predicting no change"}}, "known_limit": "Against measurements of liquid metals on crystals with a gap, this method's works of separation did worse than predicting no change. They are those of ideal, clean faces, and can be many times the measured ones, above all on diamond, SiC and nitrides.", "warnings": ["Nothing tests how far the two crystals would react in time, or whether this interface could be grown. Other faces, endings or oxygen contents can give very different values."], "caution": "Some of these results are doubtful; see the notes after them.", "substrate": {"formula": "MoO3", "space_group": "Pnma", "lattice_lengths_A": [13.616, 3.687, 3.901], "face": "(100)", "cells_in_the_ending": 1, "outer_planes_before_relaxing": "O, MoO at 1.8 Å, O at 2.2 Å", "on_the_relaxed_bare_face": "each element's outermost atom lies at a depth of 0.0 Å for O and 1.7 Å for Mo", "hse06_gap_eV": 3.2, "r2scan_rvv10_gap_without_spin_orbit_coupling_eV": 2.25, "spin_orbit_coupling_included": true, "bare_ionisation_energy_eV": 9.57, "bare_electron_affinity_eV": 6.37}, "film": {"formula": "FeCo", "space_group": "Pm-3m", "lattice_lengths_A": [2.828, 2.828, 2.828], "face": "(110)", "cells_in_the_ending": 1, "outer_planes_before_relaxing": "FeCo, FeCo at 2.0 Å", "on_the_relaxed_bare_face": "each element's outermost atom lies at a depth of 0.0 Å for Fe and 0.1 Å for Co", "note": "The lattice lengths are the unstrained crystal's, and the bare levels the strained film's.", "bare_work_function_eV": 5.13}, "fit": "4 cells of FeCo(110) on 3 of MoO₃(100), with [1-10] along [001], in 43.2 Å² and 120 atoms; the film is strained by −2.2% and −2.5% in the plane and +2.6% along its normal", "values": {"electron_barrier_eV": 0.23, "hole_barrier_eV": 2.98, "work_of_separation_J_per_m2": 1.75, "shortest_distance_across_A": 1.92, "interface_dipole_eV": -1.47}, "standard_errors": {"electron_barrier_eV": 0.2, "hole_barrier_eV": 0.2, "interface_dipole_eV": 0.2}, "definitions": {"electron_barrier_eV": "The substrate's conduction edge less the Fermi level.", "hole_barrier_eV": "The Fermi level less the substrate's valence edge.", "work_of_separation_J_per_m2": "The energy to part the interface into two relaxed slabs, with the film still strained.", "shortest_distance_across_A": "The shortest distance between an atom of the substrate and one of the film.", "interface_dipole_eV": "How far joining raises the film's levels against the substrate's, from where a common vacuum level puts them.", "standard_errors": "Rough allowances for tied endings, a field in a slab, charge in r²SCAN's bands or a semimetal's gap on the k-mesh. They aren't statistical, and leave out the method's own error."}, "search": ["the learned potential PET-MAD, with D3's dispersion, relaxed 32 placings, and has a work of separation of 2.34 J/m² for this one", "MoO₃ ends, before relaxing and in one cell of its face, in O, MoO at 1.8 Å, O at 2.2 Å", "FeCo ends, before relaxing and in one cell of its face, in FeCo, FeCo at 2.0 Å", "the potential has no spin, and was given Cr in place of Fe and Ni in place of Co", "in the search, ferromagnetic FeCo kept its bulk's structure throughout"], "other_endings": [], "bonding": "shortest distance across 1.92 Å (Fe–O, the film's atom first); contacts within 1.17 times their covalent radii and 0.7 Å of both atoms' shortest: Fe–O 13.9 per nm² at 1.92–2.07 Å, Co–O 7.0 per nm² at 1.98–2.04 Å", "structure": {"cell_A": [[0.0, 3.901, 0.0], [-11.061, 0.0, 0.0], [0.0, 0.0, 44.8]], "symbols": "O Mo O O O O Mo O O Mo O O O O Mo O O Mo O O O O Mo O O Mo O O O O Mo O O Mo O O O O Mo O O Mo O O O O Mo O O Mo O O O O Mo O O Mo O O O O Mo O O Mo O O O O Mo O Fe Co Fe Co Fe Co Fe Co Fe Co Fe Co Fe Co Fe Co Fe Co Fe Co Fe Co Fe Co Fe Co Fe Co Fe Co Fe Co Fe Co Fe Co Fe Co Fe Co Fe Co Fe Co Fe Co Fe Co", "substrate_atoms": 72, "positions_from_the_learned_potential_A": [[-6.45, 0.11, 6.71], [-6.45, 0.28, 8.37], [-6.46, 2.02, 8.58], [-4.61, 3.89, 8.91], [-6.46, 0.0, 10.75], [-4.61, 1.88, 11.05], [-4.61, 3.61, 11.27], [-4.61, 3.77, 12.94], [-6.45, 1.82, 13.53], [-6.45, 1.65, 15.2], [-6.45, 3.82, 15.42], [-4.61, 1.95, 15.73], [-6.45, 1.95, 17.55], [-4.61, 0.08, 17.86], [-4.61, 2.25, 18.08], [-4.61, 2.08, 19.75], [-6.45, 0.13, 20.34], [-6.41, 0.31, 22.0], [-6.4, 2.06, 22.21], [-4.55, 0.06, 22.72], [-6.51, 0.05, 24.25], [-4.65, 1.97, 24.88], [-4.63, 3.84, 24.84], [-5.5, 3.86, 26.64], [-2.77, 0.11, 6.71], [-2.77, 0.28, 8.37], [-2.77, 2.02, 8.58], [-0.93, 3.89, 8.91], [-2.77, 0.0, 10.75], [-0.93, 1.88, 11.05], [-0.92, 3.61, 11.27], [-0.92, 3.77, 12.94], [-2.77, 1.82, 13.53], [-2.77, 1.65, 15.2], [-2.77, 3.82, 15.42], [-0.92, 1.95, 15.73], [-2.77, 1.95, 17.55], [-0.92, 0.08, 17.86], [-0.92, 2.25, 18.08], [-0.92, 2.08, 19.75], [-2.77, 0.13, 20.34], [-2.76, 0.3, 21.99], [-2.76, 2.06, 22.24], [-0.97, 0.05, 22.71], [-2.77, 0.01, 24.79], [-0.88, 1.97, 24.87], [-0.9, 3.85, 24.83], [-0.05, 3.86, 26.64], [-10.14, 0.11, 6.71], [-10.14, 0.28, 8.37], [-10.14, 2.02, 8.58], [-8.3, 3.89, 8.91], [-10.14, 0.0, 10.75], [-8.3, 1.88, 11.05], [-8.3, 3.61, 11.27], [-8.3, 3.77, 12.94], [-10.14, 1.82, 13.53], [-10.14, 1.65, 15.2], [-10.14, 3.82, 15.42], [-8.3, 1.95, 15.73], [-10.14, 1.95, 17.55], [-8.3, 0.08, 17.86], [-8.3, 2.25, 18.08], [-8.3, 2.08, 19.75], [-10.14, 0.13, 20.34], [-10.17, 0.31, 21.99], [-10.18, 2.06, 22.21], [-8.29, 0.01, 22.54], [-10.08, 0.04, 24.25], [-8.29, 1.82, 24.69], [-8.29, 3.55, 24.61], [-8.31, 3.81, 26.54], [-4.16, 2.4, 38.09], [-5.54, 0.45, 38.09], [-4.16, 0.45, 36.04], [-5.54, 2.4, 36.04], [-4.16, 2.4, 33.99], [-5.54, 0.45, 33.99], [-4.16, 0.45, 31.94], [-5.54, 2.4, 31.94], [-4.16, 2.4, 29.88], [-5.54, 0.45, 29.88], [-4.16, 0.45, 27.83], [-5.54, 2.4, 27.83], [-6.92, 2.4, 38.09], [-8.31, 0.45, 38.09], [-6.92, 0.45, 36.04], [-8.31, 2.4, 36.04], [-6.92, 2.4, 33.99], [-8.31, 0.45, 33.99], [-6.92, 0.45, 31.94], [-8.31, 2.4, 31.94], [-6.92, 2.4, 29.88], [-8.31, 0.45, 29.88], [-6.92, 0.45, 27.83], [-8.31, 2.4, 27.83], [-9.69, 2.4, 38.09], [-0.01, 0.45, 38.09], [-9.69, 0.45, 36.04], [-0.01, 2.4, 36.04], [-9.69, 2.4, 33.99], [-0.01, 0.45, 33.99], [-9.69, 0.45, 31.94], [-0.01, 2.4, 31.94], [-9.69, 2.4, 29.88], [-0.01, 0.45, 29.88], [-9.69, 0.45, 27.83], [-0.01, 2.4, 27.83], [-1.39, 2.4, 38.09], [-2.78, 0.45, 38.09], [-1.39, 0.45, 36.04], [-2.78, 2.4, 36.04], [-1.39, 2.4, 33.99], [-2.78, 0.45, 33.99], [-1.39, 0.45, 31.94], [-2.78, 2.4, 31.94], [-1.39, 2.4, 29.88], [-2.78, 0.45, 29.88], [-1.39, 0.45, 27.83], [-2.78, 2.4, 27.83]], "relaxed_positions_A": [[-6.45, 0.11, 6.71], [-6.45, 0.28, 8.37], [-6.46, 2.02, 8.58], [-4.61, 3.89, 8.91], [-6.46, 0.0, 10.75], [-4.61, 1.88, 11.05], [-4.61, 3.61, 11.27], [-4.61, 3.77, 12.94], [-6.45, 1.82, 13.53], [-6.45, 1.65, 15.2], [-6.45, 3.82, 15.42], [-4.61, 1.95, 15.73], [-6.45, 1.95, 17.55], [-4.61, 0.08, 17.86], [-4.61, 2.25, 18.08], [-4.61, 2.08, 19.75], [-6.45, 0.13, 20.34], [-6.44, 0.25, 22.01], [-6.37, 2.03, 22.22], [-4.52, 0.06, 22.74], [-6.53, 0.04, 24.27], [-4.66, 2.01, 24.89], [-4.64, 3.88, 24.87], [-5.34, 4.01, 26.72], [-2.77, 0.11, 6.71], [-2.77, 0.28, 8.37], [-2.77, 2.02, 8.58], [-0.93, 3.89, 8.91], [-2.77, 0.0, 10.75], [-0.93, 1.88, 11.05], [-0.92, 3.61, 11.27], [-0.92, 3.77, 12.94], [-2.77, 1.82, 13.53], [-2.77, 1.65, 15.2], [-2.77, 3.82, 15.42], [-0.92, 1.95, 15.73], [-2.77, 1.95, 17.55], [-0.92, 0.08, 17.86], [-0.92, 2.25, 18.08], [-0.92, 2.08, 19.75], [-2.77, 0.13, 20.34], [-2.77, 0.31, 22.0], [-2.77, 2.06, 22.23], [-1.01, 0.06, 22.74], [-2.77, 0.05, 24.99], [-0.87, 2.01, 24.89], [-0.89, 3.88, 24.87], [-0.19, 4.01, 26.72], [-10.14, 0.11, 6.71], [-10.14, 0.28, 8.37], [-10.14, 2.02, 8.58], [-8.3, 3.89, 8.91], [-10.14, 0.0, 10.75], [-8.3, 1.88, 11.05], [-8.3, 3.61, 11.27], [-8.3, 3.77, 12.94], [-10.14, 1.82, 13.53], [-10.14, 1.65, 15.2], [-10.14, 3.82, 15.42], [-8.3, 1.95, 15.73], [-10.14, 1.95, 17.55], [-8.3, 0.08, 17.86], [-8.3, 2.25, 18.08], [-8.3, 2.08, 19.75], [-10.14, 0.13, 20.34], [-10.15, 0.24, 22.01], [-10.22, 2.03, 22.22], [-8.29, 0.07, 22.49], [-10.06, 0.04, 24.27], [-8.3, 1.91, 24.79], [-8.3, 3.71, 24.78], [-8.3, 3.77, 26.65], [-4.15, 2.54, 38.26], [-5.53, 0.59, 38.26], [-4.15, 0.59, 36.21], [-5.53, 2.54, 36.21], [-4.15, 2.54, 34.16], [-5.53, 0.59, 34.16], [-4.16, 0.59, 32.14], [-5.54, 2.54, 32.14], [-4.16, 2.54, 30.13], [-5.53, 0.6, 30.09], [-4.05, 0.59, 28.07], [-5.49, 2.55, 28.14], [-6.91, 2.54, 38.26], [-8.3, 0.59, 38.26], [-6.91, 0.59, 36.21], [-8.3, 2.54, 36.21], [-6.91, 2.54, 34.16], [-8.3, 0.59, 34.16], [-6.92, 0.59, 32.12], [-8.3, 2.54, 32.12], [-6.9, 2.54, 30.08], [-8.3, 0.6, 30.07], [-6.92, 0.62, 27.95], [-8.3, 2.54, 28.21], [-9.68, 2.54, 38.26], [0.0, 0.59, 38.26], [-9.68, 0.59, 36.21], [0.0, 2.54, 36.21], [-9.68, 2.54, 34.16], [0.0, 0.59, 34.16], [-9.67, 0.59, 32.12], [0.01, 2.54, 32.14], [-9.69, 2.54, 30.08], [0.0, 0.6, 30.09], [-9.67, 0.62, 27.95], [-0.04, 2.55, 28.14], [-1.38, 2.54, 38.26], [-2.77, 0.59, 38.26], [-1.38, 0.59, 36.21], [-2.77, 2.54, 36.21], [-1.38, 2.54, 34.16], [-2.77, 0.59, 34.16], [-1.37, 0.59, 32.14], [-2.76, 2.54, 32.15], [-1.37, 2.54, 30.13], [-2.77, 0.6, 30.15], [-1.48, 0.59, 28.07], [-2.77, 2.54, 28.28]], "largest_force_eV_per_A": 0.078}, "notes_on_the_results": {"warnings": ["The Fermi level has reached r²SCAN's own conduction band, whose carriers hold it back, so the barriers are less sure. The edges are read just behind the relaxed atoms."]}, "run_times": ["structure search with the learned potential PET-MAD and D3 (120 atoms): 295 s on 16 vCPUs (AMD EPYC).", "r²SCAN+rVV10 potentials and edges of a bulk crystal in our DFT code (16 atoms): 6 s on 16 vCPUs (AMD EPYC).", "HSE06 band edges of a bulk crystal in our DFT code (16 atoms): 13 s on 16 vCPUs (Intel Xeon).", "r²SCAN+rVV10 relaxation of a slab in our DFT code, 3 runs (48 to 120 atoms): 83 to 3,237 s each on 16 vCPUs (AMD EPYC, Intel Xeon).", "r²SCAN+rVV10 single point of a slab in our DFT code (120 atoms): 412 s on 60 vCPUs (AMD EPYC).", "r²SCAN+rVV10 single point of a slab in our DFT code, 2 runs (48 to 72 atoms): 49 to 97 s each on 16 vCPUs (AMD EPYC)."]}